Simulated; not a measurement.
{"solid": "ZrCl", "about": "A crystal that was calculated as a possible film or rival in conductors' atomic layer deposition. It may be unstable, or no solid at these temperatures. It was relaxed from a database's structure, with no shaking. No other forms were searched, so this needn't be the lowest or the usual one.", "method": "Plane-wave PAW DFT, with no Hubbard U or spin–orbit coupling. rev-vdW-DF2 made the structures, and the other functionals are single points on those. Each energy had a search for lower electronic states, and is extrapolated to no smearing. optB88-vdW is close kin to rev-vdW-DF2, so their agreement shows little, and RPBE has no dispersion, which leaves layered and molecular crystals strained or unbound. Every functional's thermal terms come from rev-vdW-DF2's harmonic phonons (by phonopy), at a fixed volume, with no electronic, magnetic or configurational entropy. Melting, sublimation and other changes of phase are ignored.", "lab_check": "This sort of solid hasn't been checked against measurements here.", "formation_in_eV_an_atom": {"from": "solid Zr and Cl₂ as an ideal gas at 1 bar", "static_energy": {"rev-vdW-DF2": -1.438, "r²SCAN+rVV10": -1.595, "optB88-vdW": -1.493, "RPBE": -1.222}, "agreement_on_that": "The methods agree on the sign, and range over 0.37 eV an atom, or 26% of their mean.", "enthalpy_at_298_K": {"rev-vdW-DF2": -1.427, "r²SCAN+rVV10": -1.584, "optB88-vdW": -1.482, "RPBE": -1.211}, "free_energy_at_200_°C": {"rev-vdW-DF2": -1.208, "r²SCAN+rVV10": -1.365, "optB88-vdW": -1.263, "RPBE": -0.992}, "free_energy_at_300_°C": {"rev-vdW-DF2": -1.164, "r²SCAN+rVV10": -1.32, "optB88-vdW": -1.219, "RPBE": -0.947}, "free_energy_at_400_°C": {"rev-vdW-DF2": -1.119, "r²SCAN+rVV10": -1.276, "optB88-vdW": -1.174, "RPBE": -0.903}}, "in_rev-vdW-DF2": {"space_group": "R-3m (166)", "volume_in_Å³_an_atom": 22.59, "shortest_distances_in_Å": {"Cl–Zr": 2.635, "Zr–Zr": 3.082}, "structure": {"cell": {"a_Å": 3.422, "b_Å": 3.422, "c_Å": 9.125, "alpha": 90.0, "beta": 100.808, "gamma": 120.0}, "fractional_positions": "Zr 0.7552 0.8776 0.6327; Zr 0.2448 0.1224 0.3673; Cl 0.2190 0.6095 0.8285; Cl 0.7810 0.3905 0.1715"}, "phonons": {"atoms_in_the_supercell": 28, "highest_in_cm⁻¹_with_no_LO–TO_splitting": 317, "zero_point_energy_in_eV_an_atom": 0.035, "entropy_at_298_K_in_J/K_a_mole_of_formula_units": 61.3}}, "doubts": ["Some of these results are doubtful; see the notes after them."], "notes_on_the_results": {"doubts": ["The phonons' undisplaced supercell has forces of up to 0.11 eV/Å, so its k-mesh is too coarse or its electronic state is another, and its thermal terms are doubtful."]}, "run_times": ["rev-vdW-DF2 relaxation of a crystal (4 atoms): 9 s on 16 vCPUs (AMD EPYC).", "rev-vdW-DF2 single point, with a search for lower electronic states (4 atoms): 15 s on 16 vCPUs (Intel Xeon).", "r²SCAN+rVV10 single point, with a search for lower electronic states (4 atoms): 30 s on 16 vCPUs (Intel Xeon).", "optB88-vdW single point, with a search for lower electronic states (4 atoms): 16 s on 16 vCPUs (Intel Xeon).", "RPBE single point, with a search for lower electronic states (4 atoms): 8 s on 16 vCPUs (AMD EPYC).", "rev-vdW-DF2 forces for phonopy's finite displacements, in the DFT code (28 atoms): 44 s on 16 vCPUs (AMD EPYC)."]}